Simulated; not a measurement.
{"formula": "Ca2Pt3Ga5", "space_group": "Ibam", "property": "Bader charges", "method": {"name": "r²SCAN, with Bader's analysis of the density", "program": "our DFT code", "known_error": "In our tests on over 100 crystals, our DFT code's and VASP's mean charges of an element differed by 0.01 e in the median, and by about 0.3 e at most, in perchlorates, where our DFT code's match a calculation with all the electrons."}, "notes": ["Sites are numbered by element in the order of the structure's list, and are given only where an element's atoms differ by 0.05 e or more.", "A Bader charge is not an oxidation state: in a salt it's usually smaller, and in an alloy it also counts how the atoms share the space.", "Our own script averages the atoms' charges, and gives any maximum of the density on a bond between two like atoms of a non-metal or metalloid to those atoms.", "Electrons between the atoms, as in an electride, count as an atom's unless the density has a maximum there.", "The values leave out spin–orbit coupling."], "caution": "The crystal's structure or ground state is in some doubt; see the notes after the results.", "structure": {"cell": {"a": 10.166, "b": 12.686, "c": 5.759}, "sites": [["Ca", "8j", 0.2263, 0.3601, 0], ["Pt", "4a", 0, 0, 0.25], ["Pt", "8j", 0.0976, 0.645, 0], ["Ga", "4b", 0.5, 0, 0.25], ["Ga", "8g", 0, 0.2101, 0.25], ["Ga", "8j", 0.1688, 0.0953, 0]], "relaxed_in": "r²SCAN", "starting_structure": "a guess, made by putting other elements into another crystal's structure, and relaxing or resizing it with learned potentials"}, "values": {"mean_charges_e": {"Ca": 1.43, "Pt": -1.34, "Ga": 0.23}, "charges_of_unlike_sites_e": {"Pt1": -1.09, "Pt2": -1.46, "Ga1": 0.46, "Ga2": 0.17, "Ga3": 0.18}, "mean_basin_volumes_Å3": {"Ca": 13.6, "Pt": 25.3, "Ga": 16.5}}, "ground_state": {"method": "r²SCAN", "program": "our DFT code", "energy_above_hull_meV_per_atom": 0, "magnetic_order": "none"}, "notes_on_the_results": {"notes": ["The remaining notes are on the crystal's structure and ground state.", "Learned potentials relaxed some other structures of this formula and put them higher, and DFT didn't calculate them, so one may still be lower."]}, "run_times": {"this_property": ["Our DFT code, r²SCAN single point with Bader charges (20 atoms, 288 k-points): 34 s on 16 vCPUs (Intel Xeon)."]}}